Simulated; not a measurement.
{"material": "P6₃/mmc Zn(0001) on Cmc2₁ Y₃GaO₆(110)", "family": "metals on semiconductors and insulators", "design": {"substrate": "Y3GaO6", "film": "Zn", "fit": 1}, "method": "One abrupt interface between two stoichiometric slabs in vacuum, at 0 K, with the film strained to the substrate. Indices are on the axes of each space group's standard setting. Each crystal was relaxed beforehand in r²SCAN+rVV10 in VASP. The learned potential PET-MAD ranked its faces and endings, and with D3 chose the arrangement, and but for magnetic metals and some other magnets set the film's thinning and inner displacements and each slab's far face, which DFT holds as they are. r²SCAN+rVV10 in our DFT code (PAW, 480 eV, dipole correction) relaxed up to 6 Å on each side of the interface, and the same atoms of each slab alone, for up to three pairs of endings. The values are those of the pair with the highest work of separation less the cost of its two cuts, which is the potential's less what the bare slabs gain in DFT. Band edges are those of the unstrained bulk crystals in HSE06, plus any spin–orbit shift from r²SCAN in VASP, lined up by the atoms' potentials in each slab's middle, and followed to the interface along any field there.", "check_against_measurements": {"summary": "The barriers were compared with published measurements on 249 pairs, whatever face was measured and with a pair's two barriers related by its measured gap, and were 0.45 eV off for electrons and 0.53 for holes (root mean square), with the largest misses on wide gaps. Their differences between two substrates under one metal beat predicting none, though for electrons only narrowly without the gaps of over 5 eV, but those between two metals on one substrate didn't: they were 0.44 eV off against 0.38, though 70% of those measured at 0.2 eV or more had the right sign. The works were compared with those of 62 pairs, mostly from liquid drops on ceramics or glass and then raised by 28% (the median by which the solid metals' calculated surface energies exceed their liquids' measured surface tensions), and were 0.76 J/m² too high on average, most of all on nitrides, SiC and diamond, and their differences were worse than predicting none (1.04 against 0.54 J/m²). The dipole is unchecked. Where two metals' barriers were calculated to differ by 0.65 eV or more, the measured difference was typically a third of that, so a ranking of metals is the calculation's, and may not hold in real contacts. The 25 electron barriers that were calculated at 0.6 eV or less, with 1.5 eV or more for holes, were 0.5 eV too low on average. About a fifth of the library was added after this comparison: most of its magnets, ordered alloys and semimetals, every crystal of over 24 atoms, and those with Pr, Nd or a noble gas. Eleven electron barriers with those metals, seven of them Cr's, were then 0.77 eV off, or 0.43 without Cr on BN, which was 2.2 eV too low. Three more were stopped unfinished.", "properties": {"electron barrier": {"bar": "missed, with an error in a change of substrate of 0.63 eV, against a bar of 0.40 and 1.31 for predicting no change", "least_change_taken_as_resolved": "0.65 eV"}, "hole barrier": {"bar": "missed, with an error in a change of substrate of 0.80 eV, against a bar of 0.40 and 1.71 for predicting no change", "least_change_taken_as_resolved": "0.8 eV"}}, "failed": {"a barrier's change between two metals on one substrate": "an error of 0.44 eV, against a bar of 0.40 and 0.38 for predicting no change", "work of separation": "an error in a change of 1.04 J/m², against a bar of 0.45 and 0.54 for predicting no change"}}, "warnings": ["Nothing tests how far the two crystals would react in time, or whether this interface could be grown. Other faces, endings or oxygen contents can give very different values."], "caution": "Some of these results are doubtful; see the notes after them.", "substrate": {"formula": "Y3GaO6", "space_group": "Cmc2_1", "lattice_lengths_A": [8.82, 11.061, 5.396], "face": "(110)", "cells_in_the_ending": 1, "outer_planes_before_relaxing": "O, YO at 0.4 Å, GaO at 1.1 Å, YO at 1.9 Å", "on_the_relaxed_bare_face": "each element's outermost atom lies at a depth of 0.0 Å for O, 0.3 Å for Y and 0.7 Å for Ga", "hse06_gap_eV": 5.43, "r2scan_rvv10_gap_without_spin_orbit_coupling_eV": 4.34, "spin_orbit_coupling_included": true, "bare_ionisation_energy_eV": 6.37, "bare_electron_affinity_eV": 0.93}, "film": {"formula": "Zn", "space_group": "P6_3/mmc", "lattice_lengths_A": [2.628, 2.628, 4.727], "face": "(0001)", "cells_in_the_ending": 1, "outer_planes_before_relaxing": "Zn, Zn at 2.4 Å", "note": "The lattice lengths are the unstrained crystal's, and the bare levels the strained film's.", "bare_work_function_eV": 4.41}, "fit": "12 cells of Zn(0001) on 2 of Y₃GaO₆(110), with [11-20] along [001], in 76.3 Å² and 180 atoms; the film is strained by +3.6% and +2.7% in the plane and −6.8% along its normal", "values": {"electron_barrier_eV": 2.0, "hole_barrier_eV": 3.43, "work_of_separation_J_per_m2": 0.76, "shortest_distance_across_A": 2.09, "interface_dipole_eV": 1.48}, "standard_errors": {}, "definitions": {"electron_barrier_eV": "The substrate's conduction edge less the Fermi level.", "hole_barrier_eV": "The Fermi level less the substrate's valence edge.", "work_of_separation_J_per_m2": "The energy to part the interface into two relaxed slabs, with the film still strained.", "shortest_distance_across_A": "The shortest distance between an atom of the substrate and one of the film.", "interface_dipole_eV": "How far joining raises the film's levels against the substrate's, from where a common vacuum level puts them."}, "search": ["the learned potential PET-MAD, with D3's dispersion, relaxed 32 placings, and has a work of separation of 0.90 J/m² for this one", "Y₃GaO₆ ends, before relaxing and in one cell of its face, in O, YO at 0.4 Å, GaO at 1.1 Å, YO at 1.9 Å", "Zn ends, before relaxing and in one cell of its face, in Zn, Zn at 2.4 Å"], "other_endings": [], "bonding": "shortest distance across 2.09 Å (Zn–O, the film's atom first); contacts within 1.17 times their covalent radii and 0.7 Å of both atoms' shortest: Zn–O 3.9 per nm² at 2.09–2.12 Å, Zn–Y 5.2 per nm² at 2.98–3.49 Å", "structure": {"cell_A": [[5.396, 0.0, 0.0], [0.0, 14.147, 0.0], [0.0, 0.0, 44.8]], "symbols": "O Y O Ga O Y O O Y O O Y O O Y O Ga O Y O O Y O Ga O Y O O Y O O Y O O Y O Ga O Y O O Y O Ga O Y O O Y O O Y O O Y O Ga O Y O O Y O Ga O Y O O Y O O Y O O Y O Ga O Y O O Y O Ga O Y O O Y O O Y O O Y O Ga O Y O O Y O Ga O Y O O Y O O Y O O Y O Ga O Y O Zn Zn Zn Zn Zn Zn Zn Zn Zn Zn Zn Zn Zn Zn Zn Zn Zn Zn Zn Zn Zn Zn Zn Zn Zn Zn Zn Zn Zn Zn Zn Zn Zn Zn Zn Zn Zn Zn Zn Zn Zn Zn Zn Zn Zn Zn Zn Zn Zn Zn Zn Zn Zn Zn Zn Zn Zn Zn Zn Zn", "substrate_atoms": 120, "positions_from_the_learned_potential_A": [[1.51, 6.77, 6.82], [2.26, 4.75, 7.1], [1.37, 2.82, 7.07], [2.21, 1.25, 7.55], [3.99, 1.38, 7.88], [5.18, 6.66, 8.48], [3.93, 4.74, 8.37], [1.18, 4.93, 8.93], [5.35, 3.0, 9.01], [1.27, 1.09, 9.24], [3.99, 6.8, 10.38], [2.69, 4.8, 10.54], [3.92, 2.92, 10.75], [1.21, 3.19, 11.05], [2.44, 1.34, 11.15], [1.4, 6.39, 11.77], [4.98, 6.58, 11.93], [4.01, 5.1, 12.53], [5.15, 3.15, 12.65], [4.2, 0.84, 12.99], [1.5, 1.51, 13.53], [2.45, 6.28, 13.87], [1.31, 4.33, 13.99], [2.28, 2.85, 14.59], [4.1, 3.04, 14.75], [5.15, 1.02, 15.32], [3.92, 6.24, 15.49], [1.22, 6.53, 15.72], [0.0, 4.61, 16.0], [1.31, 2.59, 16.17], [4.01, 1.34, 17.25], [2.7, 6.38, 17.41], [3.92, 4.47, 17.7], [1.22, 4.76, 17.93], [2.45, 2.9, 18.1], [1.4, 0.88, 18.67], [4.98, 1.08, 18.82], [4.01, 6.67, 19.43], [5.15, 4.72, 19.55], [4.2, 2.41, 19.89], [1.5, 3.09, 20.43], [2.45, 0.78, 20.76], [1.31, 5.9, 20.89], [2.29, 4.43, 21.45], [4.1, 4.61, 21.67], [5.15, 2.58, 22.2], [3.92, 0.73, 22.37], [1.22, 1.0, 22.67], [0.01, 6.19, 22.89], [1.32, 4.19, 23.03], [4.03, 2.83, 24.15], [2.67, 0.92, 24.36], [3.92, 6.1, 24.56], [1.27, 6.27, 24.99], [2.53, 4.37, 24.88], [1.4, 2.53, 25.51], [5.02, 2.64, 25.74], [4.06, 1.18, 26.39], [5.08, 6.24, 26.4], [4.3, 4.15, 26.56], [1.51, 13.84, 6.82], [2.26, 11.82, 7.1], [1.37, 9.89, 7.07], [2.21, 8.33, 7.55], [3.99, 8.45, 7.88], [5.18, 13.74, 8.48], [3.93, 11.81, 8.37], [1.18, 12.0, 8.93], [5.35, 10.07, 9.01], [1.27, 8.16, 9.24], [3.99, 13.87, 10.38], [2.69, 11.88, 10.54], [3.92, 10.0, 10.75], [1.21, 10.26, 11.05], [2.44, 8.41, 11.15], [1.4, 13.47, 11.77], [4.98, 13.65, 11.93], [4.01, 12.17, 12.53], [5.15, 10.22, 12.65], [4.2, 7.91, 12.99], [1.5, 8.59, 13.53], [2.45, 13.35, 13.87], [1.31, 11.4, 13.99], [2.28, 9.92, 14.59], [4.1, 10.11, 14.75], [5.15, 8.1, 15.32], [3.92, 13.31, 15.49], [1.22, 13.6, 15.72], [0.0, 11.69, 16.0], [1.31, 9.66, 16.17], [4.01, 8.41, 17.25], [2.7, 13.46, 17.41], [3.92, 11.54, 17.7], [1.22, 11.84, 17.93], [2.45, 9.97, 18.1], [1.4, 7.96, 18.67], [4.98, 8.15, 18.82], [4.01, 13.74, 19.43], [5.15, 11.79, 19.55], [4.2, 9.49, 19.89], [1.5, 10.16, 20.43], [2.45, 7.85, 20.76], [1.31, 12.98, 20.89], [2.29, 11.5, 21.45], [4.1, 11.68, 21.68], [5.15, 9.65, 22.22], [3.92, 7.81, 22.38], [1.24, 8.08, 22.68], [5.39, 13.27, 22.89], [1.31, 11.27, 23.02], [4.03, 9.92, 24.17], [2.68, 8.0, 24.38], [3.9, 13.17, 24.55], [1.22, 13.35, 25.01], [2.5, 11.46, 24.88], [1.4, 9.63, 25.51], [5.02, 9.76, 25.77], [4.22, 8.25, 26.45], [5.03, 13.34, 26.41], [4.2, 11.25, 26.58], [1.9, 13.28, 37.98], [3.25, 12.5, 35.7], [1.9, 13.29, 33.5], [3.24, 12.43, 31.28], [2.01, 13.37, 28.96], [3.25, 10.93, 37.98], [4.6, 10.15, 35.7], [3.25, 10.93, 33.5], [4.55, 10.11, 30.7], [3.38, 11.0, 28.45], [4.6, 13.28, 37.98], [0.55, 12.5, 35.7], [4.6, 13.29, 33.5], [0.59, 12.47, 31.36], [4.66, 13.36, 29.35], [0.55, 10.93, 37.98], [1.9, 10.15, 35.7], [0.55, 10.93, 33.5], [1.89, 10.15, 31.34], [0.82, 11.09, 28.96], [1.9, 8.57, 37.98], [3.25, 7.79, 35.7], [1.9, 8.57, 33.5], [3.25, 7.85, 31.27], [1.74, 8.63, 29.06], [3.25, 6.21, 37.98], [4.6, 5.43, 35.7], [3.25, 6.21, 33.5], [4.54, 5.36, 31.33], [3.13, 6.21, 29.17], [4.6, 8.57, 37.98], [0.55, 7.79, 35.7], [4.6, 8.57, 33.5], [0.51, 7.85, 31.37], [4.37, 8.45, 28.54], [0.55, 6.21, 37.98], [1.9, 5.43, 35.7], [0.55, 6.21, 33.5], [1.87, 5.41, 31.36], [0.46, 6.29, 29.27], [1.9, 3.85, 37.98], [3.25, 3.07, 35.7], [1.9, 3.86, 33.5], [3.28, 2.96, 30.77], [1.71, 3.99, 28.95], [3.25, 1.5, 37.98], [4.6, 0.72, 35.7], [3.25, 1.5, 33.5], [4.63, 0.78, 31.36], [3.34, 1.4, 28.32], [4.6, 3.85, 37.98], [0.55, 3.07, 35.7], [4.6, 3.86, 33.5], [0.58, 3.07, 31.31], [4.49, 3.88, 28.59], [0.55, 1.5, 37.98], [1.9, 0.72, 35.7], [0.55, 1.5, 33.5], [1.97, 0.71, 31.31], [0.67, 1.56, 29.09]], "relaxed_positions_A": [[1.51, 6.77, 6.82], [2.26, 4.75, 7.1], [1.37, 2.82, 7.07], [2.21, 1.25, 7.55], [3.99, 1.38, 7.88], [5.18, 6.66, 8.48], [3.93, 4.74, 8.37], [1.18, 4.93, 8.93], [5.35, 3.0, 9.01], [1.27, 1.09, 9.24], [3.99, 6.8, 10.38], [2.69, 4.8, 10.54], [3.92, 2.92, 10.75], [1.21, 3.19, 11.05], [2.44, 1.34, 11.15], [1.4, 6.39, 11.77], [4.98, 6.58, 11.93], [4.01, 5.1, 12.53], [5.15, 3.15, 12.65], [4.2, 0.84, 12.99], [1.5, 1.51, 13.53], [2.45, 6.28, 13.87], [1.31, 4.33, 13.99], [2.28, 2.85, 14.59], [4.1, 3.04, 14.75], [5.15, 1.02, 15.32], [3.92, 6.24, 15.49], [1.22, 6.53, 15.72], [0.0, 4.61, 16.0], [1.31, 2.59, 16.17], [4.01, 1.34, 17.25], [2.7, 6.38, 17.41], [3.92, 4.47, 17.7], [1.22, 4.76, 17.93], [2.45, 2.9, 18.1], [1.4, 0.88, 18.67], [4.98, 1.08, 18.82], [4.01, 6.67, 19.43], [5.15, 4.72, 19.55], [4.2, 2.41, 19.89], [1.5, 3.09, 20.43], [2.45, 0.78, 20.76], [1.31, 5.9, 20.89], [2.28, 4.43, 21.46], [4.1, 4.61, 21.65], [5.15, 2.58, 22.23], [3.91, 0.74, 22.37], [1.21, 1.0, 22.64], [0.01, 6.19, 22.9], [1.32, 4.18, 23.04], [4.0, 2.84, 24.14], [2.65, 0.92, 24.36], [3.9, 6.07, 24.53], [1.24, 6.27, 24.98], [2.51, 4.37, 24.93], [1.37, 2.51, 25.48], [4.99, 2.65, 25.75], [4.03, 1.17, 26.37], [5.06, 6.3, 26.38], [4.33, 4.18, 26.57], [1.51, 13.84, 6.82], [2.26, 11.82, 7.1], [1.37, 9.89, 7.07], [2.21, 8.33, 7.55], [3.99, 8.45, 7.88], [5.18, 13.74, 8.48], [3.93, 11.81, 8.37], [1.18, 12.0, 8.93], [5.35, 10.07, 9.01], [1.27, 8.16, 9.24], [3.99, 13.87, 10.38], [2.69, 11.88, 10.54], [3.92, 10.0, 10.75], [1.21, 10.26, 11.05], [2.44, 8.41, 11.15], [1.4, 13.47, 11.77], [4.98, 13.65, 11.93], [4.01, 12.17, 12.53], [5.15, 10.22, 12.65], [4.2, 7.91, 12.99], [1.5, 8.59, 13.53], [2.45, 13.35, 13.87], [1.31, 11.4, 13.99], [2.28, 9.92, 14.59], [4.1, 10.11, 14.75], [5.15, 8.1, 15.32], [3.92, 13.31, 15.49], [1.22, 13.6, 15.72], [0.0, 11.69, 16.0], [1.31, 9.66, 16.17], [4.01, 8.41, 17.25], [2.7, 13.46, 17.41], [3.92, 11.54, 17.7], [1.22, 11.84, 17.93], [2.45, 9.97, 18.1], [1.4, 7.96, 18.67], [4.98, 8.15, 18.82], [4.01, 13.74, 19.43], [5.15, 11.79, 19.55], [4.2, 9.49, 19.89], [1.5, 10.16, 20.43], [2.45, 7.85, 20.76], [1.31, 12.98, 20.89], [2.28, 11.5, 21.46], [4.09, 11.69, 21.65], [5.15, 9.66, 22.23], [3.92, 7.81, 22.38], [1.23, 8.08, 22.65], [5.38, 13.26, 22.9], [1.3, 11.27, 23.02], [3.99, 9.96, 24.13], [2.68, 8.0, 24.38], [3.88, 13.17, 24.54], [1.19, 13.35, 24.99], [2.47, 11.46, 24.9], [1.35, 9.62, 25.48], [4.96, 9.75, 25.76], [4.13, 8.22, 26.32], [5.01, 13.34, 26.4], [4.16, 11.25, 26.57], [1.91, 13.29, 38.05], [3.26, 12.51, 35.77], [1.92, 13.29, 33.58], [3.24, 12.48, 31.35], [1.98, 13.32, 28.97], [3.26, 10.93, 38.05], [4.61, 10.15, 35.77], [3.27, 10.94, 33.58], [4.59, 10.17, 31.15], [3.39, 10.98, 28.5], [4.61, 13.29, 38.05], [0.57, 12.51, 35.77], [4.61, 13.29, 33.58], [0.6, 12.48, 31.38], [4.62, 13.34, 29.36], [0.56, 10.93, 38.05], [1.92, 10.15, 35.77], [0.57, 10.94, 33.58], [1.92, 10.15, 31.33], [0.73, 11.0, 29.04], [1.91, 8.57, 38.05], [3.26, 7.79, 35.77], [1.92, 8.58, 33.58], [3.27, 7.83, 31.3], [1.87, 8.61, 28.98], [3.26, 6.22, 38.05], [4.61, 5.44, 35.77], [3.27, 6.22, 33.58], [4.59, 5.38, 31.36], [3.2, 6.21, 29.16], [4.61, 8.57, 38.05], [0.57, 7.79, 35.77], [4.61, 8.58, 33.58], [0.55, 7.83, 31.36], [4.55, 8.56, 28.85], [0.56, 6.22, 38.05], [1.92, 5.44, 35.77], [0.57, 6.22, 33.58], [1.91, 5.4, 31.38], [0.54, 6.24, 29.27], [1.91, 3.86, 38.05], [3.26, 3.08, 35.77], [1.92, 3.86, 33.58], [3.28, 3.04, 31.19], [1.86, 3.85, 29.01], [3.26, 1.5, 38.05], [4.61, 0.72, 35.77], [3.27, 1.5, 33.58], [4.62, 0.78, 31.36], [3.3, 1.44, 28.34], [4.61, 3.86, 38.05], [0.57, 3.08, 35.77], [4.61, 3.86, 33.58], [0.57, 3.07, 31.29], [4.52, 3.87, 28.64], [0.56, 1.5, 38.05], [1.92, 0.72, 35.77], [0.57, 1.5, 33.58], [1.95, 0.72, 31.3], [0.61, 1.52, 29.05]], "largest_force_eV_per_A": 0.074}, "notes_on_the_results": {"known_limit": "Against measurements of liquid metals on crystals with a gap, this method's works of separation did worse than predicting no change. They are those of ideal, clean faces, and can be many times the measured ones, above all on diamond, SiC and nitrides. "}, "run_times": ["structure search with the learned potential PET-MAD and D3 (180 atoms): 316 s on 16 vCPUs (AMD EPYC).", "r²SCAN+rVV10 potentials and edges of a bulk crystal in our DFT code (20 atoms): 9 s on 16 vCPUs (AMD EPYC).", "HSE06 band edges of a bulk crystal in our DFT code (20 atoms): 7 s on 60 vCPUs (AMD EPYC).", "r²SCAN+rVV10 relaxation of a slab in our DFT code, 3 runs (60 to 180 atoms): 55 to 2,084 s each on 16 vCPUs (AMD EPYC, Intel Xeon).", "r²SCAN+rVV10 single point of a slab in our DFT code, 3 runs (60 to 180 atoms): 21 to 1,086 s each on 16 vCPUs (AMD EPYC, Intel Xeon)."]}